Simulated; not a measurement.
{"formula": "LaNiAuGe2", "space_group": "I-4m2", "property": "Bader charges", "method": {"name": "r²SCAN, with Bader's analysis of the density", "program": "our DFT code", "known_error": "In our tests on over 100 crystals, our DFT code's and VASP's mean charges of an element differed by 0.01 e in the median, and by about 0.3 e at most, in perchlorates, where our DFT code's match a calculation with all the electrons."}, "notes": ["A Bader charge is not an oxidation state: in a salt it's usually smaller, and in an alloy it also counts how the atoms share the space.", "Our own script averages the atoms' charges, and gives any maximum of the density on a bond between two like atoms of a non-metal or metalloid to those atoms.", "Electrons between the atoms, as in an electride, count as an atom's unless the density has a maximum there.", "The values leave out spin–orbit coupling."], "caution": "The crystal's structure or ground state is in some doubt; see the notes after the results.", "structure": {"cell": {"a": 4.319, "c": 10.251}, "sites": [["La", "2a", 0, 0, 0], ["Ni", "2c", 0, 0.5, 0.25], ["Au", "2d", 0, 0.5, 0.75], ["Ge", "4e", 0, 0, 0.3765]], "relaxed_in": "r²SCAN", "starting_structure": "a guess, made by putting other elements into a known structure and scaling its cell"}, "values": {"mean_charges_e": {"La": 1.58, "Ni": -0.18, "Au": -0.85, "Ge": -0.27}, "mean_basin_volumes_Å3": {"La": 21.6, "Ni": 15.0, "Au": 21.9, "Ge": 18.5}}, "ground_state": {"method": "r²SCAN", "program": "our DFT code", "energy_above_hull_meV_per_atom": 101, "magnetic_order": "none"}, "notes_on_the_results": {"notes": ["The remaining notes are on the crystal's structure and ground state.", "The crystal lies 101 meV per atom above another structure of this formula, one built by analogy with a form of LaNiCuGe₂, in space group P4/nmm."]}, "run_times": {"this_property": ["Our DFT code, r²SCAN single point with Bader charges (5 atoms, 972 k-points): 33 s on 4 vCPUs (Intel Xeon)."]}}